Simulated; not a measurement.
{"formula": "Y3Rh4Ge4", "space_group": "Immm", "property": "orbital make-up of the electronic states", "method": {"name": "r²SCAN, with Löwdin's projections of the states", "program": "our DFT code", "known_error": "In our tests on 61 crystals, our DFT code and VASP agreed within 0.05 eV on a centre and 1 point on a share nine times in ten, but another choice of orbitals often changes a share by 10 to 60% of itself, and typically moves a centre by 0.1 eV, or by 0.3 for an early metal's d and 0.7 for a metal's p."}, "notes": ["Our DFT code projects the states on free atoms' orbitals, made orthogonal by Löwdin's method, and our own script averages over energy, so counts and shares are approximate.", "A shell's centre is the mean energy of the middle 80% of its filled states, over all its element's atoms, and its marks are the means around their 10% and 90% points. Its count includes its share of the bonds, so a formally empty shell has one too.", "Energies are from the Fermi level, and states are counted down to −12 eV, or −17 for Y 4d, Ge 4s and Ge 4p. A shell may have gaps between its marks, so its centre is a mean and needn't be a level. Weight in a distant band can pull a mark far out, and the centre too.", "Densities of states are of both spins, and are converged to about 5%, except beside narrow peaks and in dips. Those at the Fermi level are averaged over about 0.1 eV, so beside a steep edge they take in its tail.", "The rest of the states lies in shells that aren't named, such as most elements' outer s, or in no orbital, as between the atoms. Most metals' empty p shells aren't projected on, so their neighbours' counts and shares take in part of that weight.", "The d shell of Y is wide enough to take in part of the neighbours' states, so its weight in the filled states and at the Fermi level can be too high."], "structure": {"cell": {"a": 3.992, "b": 4.173, "c": 24.86}, "sites": [["Y", "2a", 0, 0, 0], ["Y", "4j", 0.5, 0, 0.3559], ["Rh", "4i", 0, 0, 0.2507], ["Rh", "4j", 0.5, 0, 0.0982], ["Ge", "4i", 0, 0, 0.4508], ["Ge", "4j", 0.5, 0, 0.1956]], "relaxed_in": "r²SCAN", "starting_structure": "a guess, made by putting other elements into another crystal's structure, and relaxing or resizing it with learned potentials"}, "values": {"filled_shells": {"Y 4d": {"electrons_per_atom": 1.9, "centre_eV": -2.6, "lower_mark_eV": -7.4, "upper_mark_eV": -0.4}, "Rh 4d": {"electrons_per_atom": 8.4, "centre_eV": -2.71, "lower_mark_eV": -4.7, "upper_mark_eV": -1.2}, "Ge 4s": {"electrons_per_atom": 1.3, "centre_eV": -9.32, "lower_mark_eV": -10.5, "upper_mark_eV": -4.9}, "Ge 4p": {"electrons_per_atom": 2.9, "centre_eV": -3.39, "lower_mark_eV": -5.5, "upper_mark_eV": -0.7}}, "states_at_the_fermi_level_per_eV_per_atom": 0.45, "mean_states_per_eV_per_atom_in_ranges_from_the_fermi_level": {"−1.5 to 0 eV": 0.62, "−0.3 to 0 eV": 0.48, "0 to 0.3 eV": 0.46, "0 to 1.5 eV": 0.54}, "shares_at_the_fermi_level_percent": {"Rh 4d": 32, "Y 4d": 31, "Ge 4p": 28, "Ge 4s": 2, "the rest": 8}, "states_at_the_fermi_level_per_eV_per_atom_of_its_element": {"Y 4d": 0.5, "Rh 4d": 0.39, "Ge 4s": 0.027, "Ge 4p": 0.35}}, "ground_state": {"method": "r²SCAN", "program": "our DFT code", "energy_above_hull_meV_per_atom": 27, "magnetic_order": "none"}, "notes_on_the_results": {"notes": ["Within 1.5 eV of the Fermi level the density of states, per eV and atom and averaged over about 0.1 eV, is highest (0.94) at −1.45 eV. Within 1.5 eV of the Fermi level it is lowest (0.42) at the upper end of that range."]}, "run_times": {"this_property": ["Our DFT code, r²SCAN single point with density of states (11 atoms, 9×9×9 k-mesh, 17×17×17 k-mesh for the density of states): 49 s on 16 vCPUs (AMD EPYC)."]}}